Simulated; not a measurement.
{"reaction": "Ir(Me-amd)(CO)2 + Si2H6 → IrH(CO)2 + CH3NC(CH3)N(CH3)SiH2SiH3", "what": "Exchange of ligands in the gas: Me-amd on Ir changes places with H on the Si of Si2H6.", "abbreviations": {"Me-amd": "N,N'-dimethylacetamidinate, C4H9N2"}, "about": "One reaction of two uncharged molecules in the gas. The first is a precursor for atomic layer or chemical vapour deposition, a fragment of one or the product of its earlier exchanges, and the other a co-reactant, etchant, by-product or radical that it may meet. Such reactions run where doses overlap, and are only analogues of those on a surface. The reaction was listed by rule, so the same pair may react faster in another way, and its molecules may never have been made. Each is taken as a monomer, though some, such as BH3 and many of Al's, dimerise. Formulas show which atoms are joined, and no multiple bonds.", "method": {"program": "PySCF 2.15.1, in Gaussian basis sets with density fitting. Elements beyond Kr have scalar-relativistic core potentials, and lighter ones no relativity.", "search": "The learned potential OrbMol-v2 searched each molecule's shapes, conformers and spins. It sought the path from random guesses with the bonds half made, and by drawing the free molecules together, and followed each saddle down on both sides. Isomers of one complex are taken to interconvert freely.", "structures": "The lowest few forms of each molecule and the lowest path's saddles were relaxed in ωB97X-D3(BJ), in def2-TZVP with def2-SVP on C and H. So were that path's intermediates, and the reactants' complex and the deepest one where the potential binds them by over 34 kJ/mol, in one whole spin. That functional also gave the harmonic vibrations (by finite differences), the dipoles, the Mayer bond orders and the Hirshfeld charges, whose free atoms are spherical, spin-restricted Hartree–Fock ones.", "energies": "Single points on those structures in def2-TZVPD, with no counterpoise correction. ωB97M-V is the main method, and each molecule has the spin that is lowest in it. Open shells are unrestricted, and so is a singlet saddle, pair's complex or molecule with a partly filled d shell, where ωB97X-D3(BJ) finds that lower. Those states were tested for stability only in that functional, from which the others start. The d⁰ molecules of Cr, Ru and Os were tested too, unless a doubt says otherwise, but are taken as open shells only where all four functionals prefer that by 8 kJ/mol or more, since exact exchange favours it. Other singlet molecules are restricted and untested. r²SCAN has no exact exchange, and usually puts barriers too low. Spin–orbit coupling is left out, but for the levels of free O, OH and halogen atoms, which are from separate first-order PBE0 runs in our DFT code.", "thermal_terms": "Ideal gases at 1 bar, of rigid rotors with unscaled harmonic vibrations, each in one conformer. The entropy of modes under about 100 cm⁻¹ is damped by Grimme's formula. All the methods share these terms.", "rates": "Transition-state theory from the free reactants over each saddle, with Eckart's tunnelling. That is in series with their meeting, as hard spheres 5 Å across, and with the products' parting, by detailed balance with such a meeting (or for a single product, with its falling apart at kT/h). They're forward rates, in the limit of high pressure, with any complex in a steady state. An error of 10 kJ/mol changes one eightfold at 300 °C. The shared entropies' error can be tenfold too, and isn't in the spread."}, "known_errors": ["Against measurements on small molecules, ωB97M-V missed three of our five marks. Its reaction enthalpies are off by 7 kJ/mol on average (8%) in 27 cases with no transition metal, which passed, and by 20 (24%) in 14 with one, which missed. Its 16 rates of abstraction are off threefold on average, which passed. Its 12 other rates are off twentyfold, and their changes between like cases by 106%, which missed. The worst are its only two of transition metals: Ti(NMe2)4 with NH3 is ten million times too slow, for no known reason, and Fe(CO)4 with H2, which changes spin, 20,000 times too fast. Its 20 activation energies are off by 7 kJ/mol (42%), which missed. In that order CCSD(T), which lacks that Ti case, is off by 6%, 16%, elevenfold, eightfold and 21%. Four more cases have no calculated rate. Nearly all the rates are of silanes and germanes, and none is of Mo, W, Ru, Rh or Ir, nor of an exchange between centres, a silylation, an addition to an oxo or a transfer of O.", "In 47 random cases with a rate, most of them small, a separate search from other random starts gave one over ten times higher in 1 (2%), by 300,000 times, and over ten times lower in 2.", "DFT refines only the potential's lowest saddle for a stage, unless that fails. "], "molecules": {"Ir(Me-amd)(CO)2": {"spin": "singlet", "reacting_bonds": ["Ir–N 2.08 Å, order 0.51; summed over that group's 2 donor atoms, 1.02"], "charges_e": ["Ir +0.06"], "dipole_D": 4.9, "symmetry_number": 1}, "Si2H6": {"spin": "singlet", "reacting_bonds": ["Si–H 1.49 Å, order 0.95"], "charges_e": ["Si +0.20"], "dipole_D": 0.0, "symmetry_number": 6}, "IrH(CO)2": {"spin": "singlet", "reacting_bonds": ["Ir–H 1.54 Å, order 0.97"], "charges_e": ["Ir -0.01"], "dipole_D": 1.49, "symmetry_number": 1}, "CH3NC(CH3)N(CH3)SiH2SiH3": {"spin": "singlet", "reacting_bonds": ["Si–N 1.77 Å, order 0.96; summed over that group's 2 donor atoms, 1.12"], "charges_e": ["Si +0.25"], "dipole_D": 3.74, "symmetry_number": 1}}, "reaction_enthalpy_at_298_K_kJ_mol": {"ωB97M-V": 115.5, "PW6B95-D3(BJ)": 114.9, "PBE0-D3(BJ)": 121.2, "r²SCAN-D4": 125.9, "range": "11.0 kJ/mol, 9% of their mean size", "signs": "agree"}, "of_which_zero_point_kJ_mol": 2.6, "reaction_entropy_at_298_K_J_mol_K": 22.2, "ωB97M-V_reaction_free_energy_at_1_bar_kJ_mol": {"100 °C": 106.7, "200 °C": 103.6, "300 °C": 100.4, "400 °C": 97.0}, "paths": [{"whole_spin": "singlet", "tries": 64, "path": "The lowest found. A lower one may exist.", "stages": [{"saddle_between": "the reactants' complex and an intermediate that of the reacting bonds has only the old Ir–N and the new Ir–H, by descents on the potential, whose saddle is like this one", "imaginary_mode_cm-1": "170i", "enthalpy_over_the_free_reactants_at_298_K_kJ_mol": {"ωB97M-V": 30.6, "PW6B95-D3(BJ)": 35.4, "PBE0-D3(BJ)": 27.0, "r²SCAN-D4": 31.2, "range": "8.4 kJ/mol, 27% of their mean size", "signs": "agree"}, "of_which_zero_point_kJ_mol": 4.0, "entropy_at_298_K_J_mol_K": -178.2, "parting": ["Ir–N 2.09 Å, order 0.48; summed over that group's 2 donor atoms, 0.91", "Si–H 1.60 Å, order 0.71"], "forming": ["Ir–H 1.79 Å, order 0.27", "Si–N 3.02 Å, order 0.00"], "other_bonds_between_the_two": ["Ir–Si 2.77 Å, order 0.23"], "charge_on_the_first_reactants_atoms_e": 0.05, "structure_Å": "Ir 0.00 0.00 0.00; C -0.93 -2.29 2.28; H -0.76 -2.47 3.36; H -0.73 -3.23 1.74; H -1.99 -2.04 2.15; N -0.12 -1.20 1.78; C 1.11 -0.90 2.16; C 1.90 -1.58 3.23; H 2.54 -0.86 3.76; H 2.55 -2.35 2.78; H 1.24 -2.06 3.96; N 1.56 0.10 1.39; C 2.91 0.59 1.37; H 2.93 1.59 0.93; H 3.33 0.67 2.39; H 3.58 -0.06 0.77; C -1.49 -0.51 -1.01; O -2.41 -0.87 -1.59; C 1.04 0.19 -1.54; O 1.72 0.30 -2.46; Si 0.04 1.87 3.63; H -0.67 2.72 4.63; H 1.26 2.61 3.19; H 0.45 0.63 4.34; Si -1.40 1.53 1.84; H -0.63 1.61 0.44; H -2.16 2.81 1.68; H -2.42 0.48 2.05"}, {"saddle_between": "an intermediate that of the reacting bonds has only the old Ir–N and the new Ir–H and the products' complex, by descents in DFT", "imaginary_mode_cm-1": "65i", "enthalpy_over_the_free_reactants_at_298_K_kJ_mol": {"ωB97M-V": 40.9, "PW6B95-D3(BJ)": 45.9, "PBE0-D3(BJ)": 42.4, "r²SCAN-D4": 45.4, "range": "5.0 kJ/mol, 11% of their mean size", "signs": "agree"}, "of_which_zero_point_kJ_mol": 7.1, "entropy_at_298_K_J_mol_K": -190.4, "parting": ["Ir–N 2.09 Å, order 0.42; summed over that group's 2 donor atoms, 0.52", "Si–H 2.05 Å, order 0.22"], "forming": ["Ir–H 1.65 Å, order 0.65", "Si–N 2.07 Å, order 0.50"], "other_bonds_between_the_two": ["Ir–Si 2.41 Å, order 0.68"], "charge_on_the_first_reactants_atoms_e": 0.15, "structure_Å": "Ir 0.00 0.00 0.00; C -0.24 -2.81 1.38; H -0.19 -3.34 2.34; H 0.33 -3.37 0.62; H -1.30 -2.78 1.07; N 0.25 -1.44 1.50; C 1.58 -1.30 1.93; C 2.01 -1.93 3.23; H 2.43 -1.15 3.89; H 2.79 -2.68 3.07; H 1.16 -2.40 3.75; N 2.32 -0.58 1.18; C 3.67 -0.24 1.59; H 4.16 0.32 0.78; H 3.67 0.39 2.49; H 4.27 -1.14 1.80; C -0.48 1.50 -1.02; O -0.80 2.43 -1.61; C -0.64 -1.24 -1.33; O -1.12 -1.96 -2.07; Si -2.61 1.76 1.76; H -1.84 3.01 1.53; H -3.55 2.01 2.90; H -3.45 1.53 0.54; Si -1.17 -0.05 2.11; H -2.11 -1.18 2.33; H -0.44 0.26 3.37; H 0.33 1.04 1.24"}], "lowest_complexes_found": [{"what": "an intermediate that of the reacting bonds has only the old Ir–N and the new Ir–H", "enthalpy_over_the_free_reactants_at_298_K_kJ_mol": {"ωB97M-V": -73.9, "PW6B95-D3(BJ)": -57.1, "PBE0-D3(BJ)": -69.0, "r²SCAN-D4": -63.4, "range": "16.8 kJ/mol, 26% of their mean size", "signs": "agree"}, "entropy_at_298_K_J_mol_K": -174.4, "parting": ["Ir–N 2.10 Å, order 0.48; summed over that group's 2 donor atoms, 0.84", "Si–H 2.78 Å, order 0.06"], "forming": ["Ir–H 1.60 Å, order 0.85", "Si–N 3.10 Å, order 0.00; summed over that group's 2 donor atoms, 0.02"], "other_bonds_between_the_two": ["Ir–Si 2.40 Å, order 0.78"], "charge_on_the_first_reactants_atoms_e": 0.22}]}], "rates": {"°C": [100, 200, 300, 400], "log10_rate_constant_cm3_per_molecule_and_s": {"ωB97M-V": [-24.6, -21.2, -19.9, -19.2], "PW6B95-D3(BJ)": [-24.5, -21.5, -20.3, -19.6], "PBE0-D3(BJ)": [-25.4, -21.7, -20.0, -19.3], "r²SCAN-D4": [-26.0, -22.2, -20.3, -19.5], "range": [1.5, 1.0, 0.4, 0.4]}, "ωB97M-V_log10_chance_per_collision": [-15.1, -11.7, -10.5, -9.8], "ωB97M-V_limited_at_300_°C_by": "a saddle", "ωB97M-V_tunnelling_factor_at_the_highest_saddle": [1.0, 1.0, 1.0, 1.0]}, "run_times": ["search over shapes, conformers and spins, with the learned potential OrbMol-v2, 4 runs (6 to 22 atoms): 16 to 117 s each on 4 vCPUs (AMD EPYC, Intel Xeon).", "ωB97X-D3(BJ) relaxations and vibrations, and single points in four functionals, in PySCF, 2 runs (6 to 20 atoms): 769 to 1,633 s each on 16 vCPUs (AMD EPYC).", "ωB97X-D3(BJ) relaxations and vibrations, and single points in four functionals, in PySCF (8 atoms): 60 s on 4 vCPUs (AMD EPYC).", "ωB97X-D3(BJ) relaxations and vibrations, and single points in four functionals, in PySCF (22 atoms): 1,757 s on 8 vCPUs (AMD EPYC).", "search for a reaction's path, with the learned potential OrbMol-v2 (28 atoms): 1,992 s on 16 vCPUs (AMD EPYC).", "ωB97X-D3(BJ) saddle search and vibrations, and single points in four functionals, in PySCF, 2 runs (28 atoms): 4,009 to 11,047 s each on 16 vCPUs (AMD EPYC).", "ωB97X-D3(BJ) relaxation of a complex, its vibrations, and single points in four functionals, in PySCF (28 atoms): 5,846 s on 16 vCPUs (AMD EPYC)."]}